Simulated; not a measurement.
{"series": "Local modes of N_O–Sc_Hf in Hf₀.₅Zr₀.₅O₂ in hafnia's polar orthorhombic form, with Hf and Zr in alternate (001) planes, by charge", "what_changes": "the charge", "about": "These values are gathered from the members' own records, and the series may have further members that aren't given here. A pair of members is compared in the methods that have both. The methods disagree on it if two put it in opposite orders, each by more than any stated margin, and it's otherwise too close to tell if one is within that margin. Signs are counted likewise. A percentage is null where the mean size is within the margin. Agreement between methods doesn't show that they're right.", "quantities": [{"quantity": "the harmonic wavenumber of the highest local vibrational mode of the defect's light atoms and their neighbours, in cm⁻¹", "methods_and_checks": ["Plane-wave PAW DFT in VASP, by finite displacements, in cells of 64 to 224 sites. Each method relaxes the defect itself, on one fixed lattice. A mode counts as local only outside the host's phonon bands, so a defect with none may still vibrate faster than one whose mode lies in a gap between them. Another method's value is for the mode that is highest in r²SCAN, though it may not be that method's own highest. It's r²SCAN's value times their ratio, which may be from a smaller cell or fewer k-points. A small v is a vacancy. For modes of heavier atoms, r²SCAN passed a check against 45 measured lines in semiconductors, with none in an oxide. It found no mode for one. Its harmonic values of the rest were 2.0% off on average and 9% at worst, and its changes between defects in one host were 8% off, with the right sign in 269 of the 270 that were over 3%. HSE06 was about 2% off, and PBEsol and RPBE 3 to 4% too low."], "members": [{"member": "0", "note": "In r²SCAN it lies 2% above the host's phonon bands, but so near them that the longest longitudinal optical waves, which the cell lacks, may reach it. The light atom with the largest share is N (51%), which is nearest to O at 1.52 Å and Hf at 2.13 Å.", "r²SCAN": 800.0, "PBEsol": 823.0, "RPBE": 782.0}, {"member": "+1", "note": "In r²SCAN it lies 22% above the host's phonon bands. The light atom with the largest share is N (53%), which is nearest to O at 1.40 Å and Sc at 2.09 Å.", "r²SCAN": 958.0, "HSE06": 1039.0, "PBEsol": 985.0, "RPBE": 943.0}, {"member": "+2", "note": "In r²SCAN it lies 19% above the host's phonon bands. The light atom with the largest share is N (64%), which is nearest to O at 1.46 Å and O at 1.47 Å.", "r²SCAN": 932.0, "HSE06": 991.0, "PBEsol": 934.0, "RPBE": 909.0}, {"member": "+3", "note": "In r²SCAN it lies 43% above the host's phonon bands. The light atom with the largest share is N (61%), which is nearest to O at 1.35 Å and O at 1.37 Å.", "r²SCAN": 1121.0, "HSE06": 1203.0, "PBEsol": 1105.0, "RPBE": 1080.0}], "agreement": {"margin": 10.0, "all methods": {"on_each_member's_sign": {"agree": 4, "disagree": 0}, "on_each_pair's_order": {"agree": 6, "disagree": 0}}, "PBEsol against r²SCAN": {"on_each_member's_sign": {"agree": 4, "disagree": 0}, "on_each_pair's_order": {"agree": 6, "disagree": 0}, "mean_difference": 9.0, "mean_absolute_difference_as_percent_of_the_mean_size": 1.8, "mean_absolute_difference_in_changes_between_members_as_percent_of_their_mean_size": 15.2}, "RPBE against r²SCAN": {"on_each_member's_sign": {"agree": 4, "disagree": 0}, "on_each_pair's_order": {"agree": 6, "disagree": 0}, "mean_difference": -24.2, "mean_absolute_difference_as_percent_of_the_mean_size": 2.5, "mean_absolute_difference_in_changes_between_members_as_percent_of_their_mean_size": 8.4}, "HSE06 against r²SCAN": {"on_each_member's_sign": {"agree": 3, "disagree": 0}, "on_each_pair's_order": {"agree": 3, "disagree": 0}, "mean_difference": 74.0, "mean_absolute_difference_as_percent_of_the_mean_size": 7.4, "mean_absolute_difference_in_changes_between_members_as_percent_of_their_mean_size": 12.2}}}]}